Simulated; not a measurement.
{"series": "Pairs of Mo on a site of In with a defect on a site of In in bixbyite In2O3, at the charge +2", "what_changes": "the partner", "about": "These values are gathered from the members' own records, and the series may have further members that aren't given here. A pair of members is compared in the methods that have both. The methods disagree on it if two put it in opposite orders, each by more than any stated margin, and it's otherwise too close to tell if one is within that margin. Signs are counted likewise. A percentage is null where the mean size is within the margin. Agreement between methods doesn't show that they're right.", "quantities": [{"quantity": "the relaxation volume with the Fermi level tied to the conduction band's edge, in Å³", "methods_and_checks": ["Plane-wave PAW DFT, from supercells' stresses, with each method on its own lattice. Against measurements, and as a share of their mean size, HSE06 missed the volumes of 12 dopants in Si, Ge, GaAs and diamond by 20% on average, the pressure shifts of 16 levels in Si, Ge, GaAs and InP by 19%, and the traceless dipoles of 6 defects in Si and diamond by 26%, with every clear sign right. Most of those levels' shifts are largely the band's own. No other host was checked, and so no oxide or nitride."], "members": [{"member": "Al on a site of In", "HSE06": -0.2, "DD-r²SCAN": -0.3, "r²SCAN": -1.0}, {"member": "Ga on a site of In", "HSE06": 1.5, "DD-r²SCAN": 1.2, "r²SCAN": 0.8}, {"member": "Mg on a site of In", "HSE06": 6.2, "DD-r²SCAN": 5.5, "r²SCAN": 4.8}, {"member": "Zn on a site of In", "HSE06": 8.0, "DD-r²SCAN": 7.0, "r²SCAN": 6.5}], "agreement": {"margin": 0.7, "all methods": {"on_each_member's_sign": {"agree": 3, "disagree": 0, "too_close_to_tell": 1}, "on_each_pair's_order": {"agree": 6, "disagree": 0}}, "DD-r²SCAN against HSE06": {"on_each_member's_sign": {"agree": 3, "disagree": 0, "too_close_to_tell": 1}, "on_each_pair's_order": {"agree": 6, "disagree": 0}, "mean_difference": -0.525, "mean_absolute_difference_as_percent_of_the_mean_size": 13.2, "mean_absolute_difference_in_changes_between_members_as_percent_of_their_mean_size": 10.6}, "r²SCAN against HSE06": {"on_each_member's_sign": {"agree": 3, "disagree": 0, "too_close_to_tell": 1}, "on_each_pair's_order": {"agree": 6, "disagree": 0}, "mean_difference": -1.1, "mean_absolute_difference_as_percent_of_the_mean_size": 27.7, "mean_absolute_difference_in_changes_between_members_as_percent_of_their_mean_size": 10.2}}}]}